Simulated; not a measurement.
{"series": "Diffusion of Ni in place of Ru, with one Ru vacancy, along grain boundaries of RuAl (CsCl type)", "what_changes": "the boundary", "about": "These values are gathered from the members' own records, and the series may have further members that aren't given here. A pair of members is compared in the methods that have both. The methods disagree on it if two put it in opposite orders, each by more than any stated margin, and it's otherwise too close to tell if one is within that margin. Signs are counted likewise. A percentage is null where the mean size is within the margin. Agreement between methods doesn't show that they're right.", "quantities": [{"quantity": "migration barrier in the easiest direction, in eV"}, {"quantity": "segregation energy of the lowest state, in eV (negative where it's bound)", "methods_and_checks": ["r²SCAN forms and saddles in the DFT code, from a learned potential's search, with the other methods as single points on those structures, scaled to their own lattices. They're at 0 K, with one defect in a small periodic cell. Each migration barrier counts from the lowest state in its own cell, so a boundary that binds the mover can have a higher one than the crystal and still carry more. A migration barrier leaves out the cost of forming the defect. Antisites weren't sought beside a guest, while one of the host's own defects stands for any small group that was found with that atom less or more. Too few measurements could be compared to pass or fail our migration barriers in conducting compounds. The mean error of r²SCAN was 1.56 eV for 3 loosely measured activation energies of guests in films of TiN (205% of their size, with all of ours too high). Such measurements disagree widely, and a film may have open gaps between its grains. "], "members": [{"member": "Σ3 (112)[1-10] symmetric tilt boundary", "note": "For Ni in place of Ru, with one Ru vacancy, at the boundary: in this narrow cell it can travel through its periodic image, by a closed row of displaced atoms or by leaving a part of itself behind, which is no lone defect's route. Such forms, and the hops whose proposed paths do so, were set aside. ", "r²SCAN": -0.22, "PBEsol": -0.27, "RPBE": -0.27}, {"member": "Σ5 (310)[001] symmetric tilt boundary", "note": "For Ni in place of Ru, with one Ru vacancy, at the boundary: at its highest point along [001] the two sides have sheared by 0.4 Å, which one defect couldn't do to a wide boundary, so that barrier may depend on the cell's width.", "r²SCAN": -0.94, "PBEsol": -0.88, "RPBE": -0.87}, {"member": "Σ3 (111)[1-10] symmetric tilt boundary"}]}, {"quantity": "migration barrier in the easiest direction less the perfect crystal's, in eV"}, {"quantity": "activation energy of that mover's dilute flux in the easiest direction less the perfect crystal's, in eV (with the segregation energy counted)"}]}